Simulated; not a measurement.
{"formula": "FrKPo4", "space_group": "P4/mmm", "property": "Bader charges", "method": {"name": "r²SCAN+rVV10, with Bader's analysis of the density", "program": "our DFT code", "known_error": "In our tests on over 100 crystals, our DFT code's and VASP's mean charges of an element differed by 0.01 e in the median, and by about 0.3 e at most, in perchlorates, where our DFT code's match a calculation with all the electrons."}, "notes": ["A Bader charge is not an oxidation state: in a salt it's usually smaller, and in an alloy it also counts how the atoms share the space.", "Our own script averages the atoms' charges, and gives any maximum of the density on a bond between two like atoms of a non-metal or metalloid to those atoms.", "Electrons between the atoms, as in an electride, count as an atom's unless the density has a maximum there.", "The values leave out spin–orbit coupling.", "The remaining notes are on the crystal's structure and ground state.", "Nearly all the compounds of Fr and Po from which the hull is built are copies of like elements' compounds, so a missing competing phase is likelier than usual."], "structure": {"cell": {"a": 4.687, "c": 12.232}, "sites": [["Fr", "1a", 0, 0, 0], ["K", "1d", 0.5, 0.5, 0.5], ["Po", "4i", 0, 0.5, 0.2681]], "relaxed_in": "r²SCAN+rVV10", "starting_structure": "a guess, made by putting other elements into another crystal's structure, with its cell estimated from like compounds, by learned potentials and a fit to DFT's volumes"}, "values": {"mean_charges_e": {"Fr": 0.75, "K": 0.79, "Po": -0.38}, "mean_basin_volumes_Å3": {"Fr": 45.8, "K": 23.6, "Po": 46.9}}, "ground_state": {"method": "r²SCAN+rVV10", "program": "our DFT code", "energy_above_hull_meV_per_atom": 46, "magnetic_order": "none"}, "notes_on_the_results": {"notes": ["The basins leave out 4% of the cell, where the density is under 0.001 electrons per bohr³.", "The remaining notes are on the crystal's structure and ground state.", "Spin–orbit coupling takes the ground state's density of states at the Fermi level from 0.32 to 0.39 per eV per atom."]}, "run_times": {"this_property": ["Our DFT code, r²SCAN+rVV10 single point with Bader charges (6 atoms, 324 k-points): 43 s on 4 vCPUs (Intel Xeon)."]}}